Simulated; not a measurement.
{"formula": "YAlTiO5", "space_group": "Pbam", "property": "elastic stiffness", "method": {"name": "r²SCAN, from the stresses under strains of about 1% with the atoms relaxed, at 0 K", "program": "dft", "known_error": "In our tests of r²SCAN on semiconductors and insulators without moments, the bulk modulus was typically 6% from the measured one (167 crystals), and the shear modulus 4%, mostly too high (57)."}, "notes": ["The constants are the independent ones, in Voigt's notation, with x along a and y in the plane of a and b.", "The first three moduli are a polycrystal's, as Hill's means of Reuss's and Voigt's bounds, and they give the sound speeds and the Debye temperature. The hydrostatic bulk modulus is a single crystal's, in the limit of zero pressure. The minimum conductivity is Cahill's estimate of what vibrations alone would carry in the same solid fully disordered, at high temperature, and isn't the crystal's.", "An elastically stable crystal can still have unstable vibrations.", "The remaining notes are on the crystal's structure and ground state.", "In a wide-gap oxide of Ti, V, Nb, Ta, Mo or W, the gap in r²SCAN is typically 0 to 15% below the measured edge of absorption, by our tests."], "values": {"bulk_modulus_GPa": 189, "shear_modulus_GPa": 92.5, "young_modulus_GPa": 239, "poisson_ratio": 0.29, "elastically_stable": true, "elastic_constants_GPa": {"C11": 234, "C12": 132, "C13": 131, "C22": 366, "C23": 127, "C33": 351, "C44": 95.4, "C55": 92.4, "C66": 96.2}, "density_g_per_cm3": 4.63, "hydrostatic_bulk_modulus_GPa": 185, "bulk_modulus_bounds_GPa": [185, 192], "shear_modulus_bounds_GPa": [90.9, 94.2], "universal_anisotropy_index": 0.22, "bulk_over_shear_modulus": 2.04, "young_moduli_along_x_y_z_GPa": [163, 281, 268], "linear_compressibilities_along_x_y_z_per_TPa": [2.81, 1.25, 1.35], "longitudinal_sound_speed_km_per_s": 8.21, "transverse_sound_speed_km_per_s": 4.47, "mean_sound_speed_km_per_s": 4.99, "debye_temperature_K": 669, "minimum_lattice_thermal_conductivity_W_per_m_K": 1.9}, "structure": {"cell": {"a": 7.351, "b": 8.407, "c": 5.659}, "sites": [["Y", "4g", 0.1411, 0.3296, 0], ["Al", "4e", 0, 0, 0.243], ["Ti", "4h", 0.1236, 0.6464, 0.5], ["O", "4f", 0, 0.5, 0.2775], ["O", "4g", 0.1599, 0.0583, 0], ["O", "4h", 0.1496, 0.0723, 0.5], ["O", "8i", 0.1084, 0.7945, 0.2511]], "relaxed_in": "r²SCAN", "starting_structure": "a guess, made by putting other elements into another crystal's structure, and relaxing or resizing it with learned potentials"}, "ground_state": {"method": "r²SCAN", "program": "dft", "energy_above_hull_meV_per_atom": 0, "magnetic_order": "none"}, "run_times": {"this_property": ["r²SCAN relaxation in a fixed cell for the elastic constants, 7 runs (32 atoms, 60 k-points): from 17 s (3 steps) to 29 s (5 steps) on 16 vCPUs (AMD EPYC), summing to 2.8 min."]}}